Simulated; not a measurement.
{"formula": "NiTiS2", "space_group": "Pnma", "property": "plasma frequency and Fermi velocity", "method": {"name": "r²SCAN", "program": "The DFT code and BoltzTraP2 26.3.1", "known_error": "In our tests on 28 metals, its plasma frequencies missed the measured ones by 13% in the median and were mostly too high, most of all in the magnets Fe and FeSn, at 1.7 and 2.6 times the measured."}, "notes": ["BoltzTraP2 interpolated the bands from 390 irreducible k-points. The sums over the Fermi surface are at 300 K, without spin–orbit coupling. The plasma frequency is Drude's, unscreened. All electrons are taken to have one mean free path λ, which isn't calculated. Correlations that make electrons heavier are left out."], "caution": "Some of these results are doubtful; see the notes after them.", "values": {"plasma_frequency_eV": 0.45, "rms_fermi_velocity_1e5_m_per_s": 1.96, "resistivity_times_mean_free_path_1e-16_ohm_m2": 530, "lowest_plasma_frequency_eV": 0.38, "highest_plasma_frequency_eV": 0.51, "resistivity_times_mean_free_path_along_best_axis_1e-16_ohm_m2": 461, "resistivity_times_mean_free_path_along_worst_axis_1e-16_ohm_m2": 638}, "structure": {"cell": {"a": 12.103, "b": 3.533, "c": 5.719}, "sites": [["Ni", "4c", 0.0437, 0.25, 0.144], ["Ti", "4c", 0.3796, 0.25, 0.9768], ["S", "4c", 0.0521, 0.25, 0.7477], ["S", "4c", 0.2137, 0.25, 0.2655]], "relaxed_in": "r²SCAN", "starting_structure": "a guess, made by putting other elements into another crystal's structure, and relaxing or resizing it with learned potentials"}, "ground_state": {"method": "r²SCAN", "program": "dft", "energy_above_hull_meV_per_atom": 0, "magnetic_order": "none"}, "notes_on_the_results": {"notes": ["The plasma frequency is 0.51 eV along b, 0.43 along a and 0.38 along c, with a root mean square of 0.45. On their own k-mesh, these sums have 0.030 states per eV and atom at the Fermi level.", "The resistivity times λ is 461 × 10⁻¹⁶ Ω m² along b, 519 along a and 638 along c, with a harmonic mean of 530.", "In this method it has few carriers, whose number rests on a slight overlap of the bands, so these figures are only rough.", "The remaining notes are on the crystal's structure and ground state.", "The ground state's bands, in r²SCAN, touch or overlap only slightly, and that functional can close a real gap."]}, "run_times": {"this_property": ["r²SCAN single point with band energies, 5 runs (16 atoms, 216 k-points): from 12 s (bands at 66 k-points) to 25 s (bands at 320 k-points) on 16 vCPUs (AMD EPYC), summing to 99 s.", "BoltzTraP2, band interpolation and Boltzmann transport, 3 runs (16 atoms, 8 bands): from 3 s (66 irreducible k-points) to 5 s (390 irreducible k-points) on 4 vCPUs (AMD EPYC), summing to 12 s.", "Together these used 27 vCPU-minutes."]}}